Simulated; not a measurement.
{"formula": "Ba2HfTe2S2", "space_group": "I4/mmm", "property": "infrared spectrum", "method": {"name": "r²SCAN+rVV10, from the harmonic vibrations at Γ and the Born charges, with the response to a field in r²SCAN", "program": "dft", "known_error": "In our tests of r²SCAN on 200 measured infrared and Raman lines of 41 crystals, half of the frequencies were within 1.6% and nine in ten within 7%, soft ones worst, but no intensity was compared with a measurement."}, "notes": ["By symmetry, the optical modes are 2A1g + 2Eg, seen in Raman spectra alone; 3A2u + 4Eu, seen in infrared spectra alone; and B2u, seen in neither.", "Only a few kinds of bond are examined in naming a mode's motion, so it may also stretch others.", "The lines are at their harmonic, transverse frequencies. Stability away from Γ wasn't calculated. Intensities are areas, averaged over directions and for a mole of the formula as it's written. A relative one has the largest as 100, and is null where symmetry forbids the line. Brackets give the direction of the field that is absorbed. Only the main shares of the kinetic energy are given.", "The remaining notes are on the crystal's structure and ground state.", "The ground state's two gaps alone don't show whether spin–orbit coupling has inverted the bands.", "With spin–orbit coupling a gap in r²SCAN+rVV10 is usually too narrow, unless the bands are inverted, so it needn't be nearer the real one than the gap without."], "caution": "Some of these results are doubtful; see the notes after them.", "values": {"infrared_active_lines": 7, "strongest_line_cm-1": 320, "its_intensity_km_per_mol": 2124, "total_intensity_km_per_mol": 4361, "highest_polar_longitudinal_frequency_cm-1": 377, "lines": [{"frequency_cm-1": 53, "symmetry": "Eg", "relative_intensity": null, "raman_active": true, "kinetic_energy": "Ba 58%, Te 42%"}, {"frequency_cm-1": 59, "symmetry": "Eu (⊥ c)", "relative_intensity": 11, "raman_active": false, "kinetic_energy": "Hf 67%, Te 23%"}, {"frequency_cm-1": 87, "symmetry": "A2u (∥ c)", "relative_intensity": 2, "raman_active": false, "kinetic_energy": "Ba 61%, Hf 29%"}, {"frequency_cm-1": 90, "symmetry": "Eu (⊥ c)", "relative_intensity": 6, "raman_active": false, "kinetic_energy": "Ba 49%, Te 43%"}, {"frequency_cm-1": 94, "symmetry": "A1g", "relative_intensity": null, "raman_active": true, "kinetic_energy": "Ba 100%"}, {"frequency_cm-1": 96, "symmetry": "Eg", "relative_intensity": null, "raman_active": true, "kinetic_energy": "Te 58%, Ba 42%"}, {"frequency_cm-1": 120, "symmetry": "Eu (⊥ c)", "relative_intensity": 57, "raman_active": false, "kinetic_energy": "S 89%"}, {"frequency_cm-1": 124, "symmetry": "A2u (∥ c)", "relative_intensity": 24, "raman_active": false, "kinetic_energy": "Te 47%, Hf 47%"}, {"frequency_cm-1": 137, "symmetry": "A1g", "relative_intensity": null, "raman_active": true, "kinetic_energy": "Te 100%"}, {"frequency_cm-1": 151, "symmetry": "B2u", "relative_intensity": null, "raman_active": false, "kinetic_energy": "S 100%"}, {"frequency_cm-1": 189, "symmetry": "A2u (∥ c)", "relative_intensity": 5, "raman_active": false, "kinetic_energy": "S 89%"}, {"frequency_cm-1": 320, "symmetry": "Eu (⊥ c)", "relative_intensity": 100, "raman_active": false, "kinetic_energy": "S 96%", "motion": "stretches Hf–S"}]}, "structure": {"cell": {"a": 4.995, "c": 17.385}, "sites": [["Ba", "4e", 0, 0, 0.3689], ["Hf", "2a", 0, 0, 0], ["Te", "4e", 0, 0, 0.1674], ["S", "4c", 0, 0.5, 0]], "relaxed_in": "r²SCAN+rVV10", "starting_structure": "a guess, made by putting other elements into another crystal's structure, and relaxing or resizing it with learned potentials"}, "ground_state": {"method": "r²SCAN+rVV10", "program": "dft", "energy_above_hull_meV_per_atom": 0, "magnetic_order": "none"}, "notes_on_the_results": {"notes": ["The Born charges, as means over directions and each element's atoms, are 2.66 for Ba, 6.94 for Hf, −2.76 for Te and −3.38 for S. A line's dipole needn't follow from the mean Born charges, since their principal values run from −3.66 to −2.30 for Te and from −6.34 to −1.75 for S.", "Spin–orbit coupling may invert the bands, and these values, which leave it out, could then be far off.", "The remaining notes are on the crystal's structure and ground state.", "In r²SCAN+rVV10, a gap as narrow as this crystal's is often half the real one, or less."]}, "run_times": {"this_property": ["r²SCAN+rVV10 finite-difference Γ-point phonons with their ground state (7 atoms, 243 k-points): 52 s on 16 vCPUs (AMD EPYC).", "r²SCAN DFPT permittivity and Born charges with their ground state (7 atoms, 243 k-points, further k-points of its own for the field's response): 41 s on 16 vCPUs (AMD EPYC).", "Together these used 25 vCPU-minutes."]}}